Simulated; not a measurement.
{"property": "migration barrier, by several methods", "host": "AlAs", "host_structure": "zinc-blende", "defect": "interstitial Au", "charge": 1, "unpaired_electrons": 0, "definition": "The highest point of the lowest path that was found on which the guest can travel without end in at least one direction, counted from the defect's lowest form (a form is a relaxed local minimum), at a fixed charge and spin. As for diffusion in equilibrium, the path needn't pass through that form, though a guest that starts there has to get out of it first. The guest may take a host atom's site while that atom stays beside it (within 3.3 Å for the lowest form, unless the path has a lower one, and about 4.7 Å on the way, or 0.3 Å more in the larger cell). It leaves out the energy to form the defect, and any trapping at others. That path is r²SCAN's, for travel in all three dimensions. A rough first look in r²SCAN tried the charges +3, +1, 0 and −1, and set aside +3, for which it had no lowest form that held its carriers. This one was taken as the lowest of the rest over part of the gap. It needn't be the stable one at a given Fermi level.", "in_every_method": "The structures are r²SCAN's, in fixed supercells on the host's r²SCAN lattice, and the other methods' values are at those. A method shares the doubts of those that it builds on. There is no zero-point, thermal or spin–orbit term, and the two functionals have no added dispersion term. The values are for supercells with no spin polarisation, and a state with opposite moments on two parts of the defect can be lower. A charged cell has a uniform background, and no correction, which would nearly cancel in a barrier.", "check_against_measurements": "The measured barriers were of guests and vacancies, mostly in silicon, all under 2.1 eV, and none of a halogen. RPA+ and CCSD(T) came no nearer than r²SCAN. The search can miss a lower form or path, which no later method would mend, and a measured barrier can include trapping or be along a harder direction.", "methods": [{"method": "r²SCAN", "program": "dft", "how": "Plane-wave PAW DFT, on the host's r²SCAN lattice, with the supercell fixed and all atoms free. Forms were relaxed from many starts and joined by climbing-image elastic bands, in r²SCAN at 420 eV, in 64 sites with 2×2×2 k-points. The search then went on from its low forms and hops in 216 sites with one mean-value k-point. In all it took 57 relaxations and 21 bands in r²SCAN. r²SCAN's barrier is from single points on the deciding structures, at 520 eV with 2×2×2 k-points. Those runs were made earlier, and aren't among the times below.", "known_error": "It missed 20 measured barriers in covalent semiconductors by 0.11 eV on average (at worst 0.75 too low).", "barrier_eV": 0.22}, {"method": "HSE06", "program": "dft", "how": "r²SCAN's value, plus the change from r²SCAN to HSE06 in self-consistent single points, in 64 sites at 520 eV with 2×2×2 k-points.", "known_error": "It missed 20 measured barriers in covalent semiconductors by 0.14 eV on average (at worst 0.76 too low).", "barrier_eV": 0.18}, {"method": "RPA+ on r²SCAN's orbitals", "program": "dft", "how": "r²SCAN's value, plus the change from r²SCAN to exact exchange with random-phase correlation and a local short-range correction, evaluated once on r²SCAN's orbitals. That is for the whole cell of 64 sites at 500 eV, without the cores' correlation, at the one k-point (½, ½, 0).", "known_error": "It missed 19 measured barriers in covalent semiconductors by 0.11 eV on average (at worst 0.78 too low). Another k-point moved its change by up to 0.24 eV in a test with a small gap, and by 0.03 or less in four others.", "barrier_eV": 0.22, "each_run_with_its_scf": ["17.3 minutes on 32 vCPUs, with 19 GiB", "16.3 minutes on 32 vCPUs, with 19 GiB"]}, {"method": "RPA+ on HSE06's orbitals", "program": "dft", "how": "HSE06's value, plus the change from HSE06 to exact exchange with random-phase correlation and a local short-range correction, evaluated once on HSE06's orbitals. That is for the whole cell of 64 sites at 500 eV, without the cores' correlation, at the one k-point (½, ½, 0).", "known_error": "It missed 20 measured barriers in covalent semiconductors by 0.11 eV on average (at worst 0.77 too low). Other k-points moved its change by up to 0.05 eV in five hops in Si and Ge.", "barrier_eV": 0.22, "each_run_with_its_scf": ["19.4 minutes on 32 vCPUs, with 26 GiB", "22.9 minutes on 32 vCPUs, with 25 GiB"]}, {"method": "CCSD(T) embedded in RPA+", "program": "dft", "how": "The value in RPA+ on HSE06's orbitals, plus the change when coupled cluster with singles, doubles and perturbative triples replaces it for 72 electrons on and around 1 Au, 4 Al and 3 As, in the same cell and at the same k-point. It keeps about 8 to 11 virtual natural orbitals for each occupied one, with an MP2 correction for more. The rest of the crystal stays in RPA+.", "known_error": "It missed 20 measured barriers in covalent semiconductors by 0.11 eV on average (at worst 0.73 too low). A larger region or more virtual orbitals moved it by up to 0.03 eV in five simple closed-shell hops.", "doubts": ["Some of these results are doubtful; see the notes after them."], "barrier_eV": 0.32, "each_run_with_its_scf_and_rpa": ["77.1 minutes on 60 vCPUs, with 53 GiB", "92.7 minutes on 60 vCPUs, with 53 GiB"], "notes_on_the_results": {"doubts": ["The region's orbitals weren't clearly set apart from the rest in both structures, so the two regions may not be alike."]}}], "warnings_in_those_runs": {"correlation_precision": "With these settings, the correlated method runs partly below double precision."}, "structures": {"about": "r²SCAN's places in the smaller cell, in Å, of the atoms near the change, at the minimum and then at the saddle, where like atoms are paired by nearness. The saddle needn't lie beside the minimum, so the arrows needn't show a single hop, and an atom's periodic image may be nearer to the guest than the place that is shown. A star marks CCSD(T)'s region.", "unit_cell_ang": [[5.678, 0.0, 0.0], [0.0, 5.678, 0.0], [0.0, 0.0, 5.678]], "supercell_ang": [[0.0, -11.356, 0.0], [-11.356, 0.0, 0.0], [0.0, 0.0, -11.356]], "atoms": ["Au* 0.00 0.00 0.00 → 0.67 0.67 -0.68", "Al* 2.30 -0.74 0.74 → 2.25 -0.76 0.76", "Al* -0.74 2.31 0.74 → -0.76 2.25 0.76", "As* 0.79 0.79 2.28 → 0.74 0.74 2.16", "Al* -0.75 -0.74 -2.31 → -0.76 -0.76 -2.25", "As* 0.79 -2.28 -0.80 → 0.74 -2.16 -0.75", "As* -2.28 0.79 -0.80 → -2.16 0.74 -0.75", "Al* 2.13 2.13 -2.13 → 2.20 2.20 -2.20", "As 0.73 3.60 -0.73 → 0.73 3.63 -0.73", "As 0.73 0.73 -3.60 → 0.73 0.73 -3.63", "As 3.60 0.73 -0.73 → 3.63 0.73 -0.73"]}, "run_times": ["r²SCAN single point, in the DFT code, 2 runs (65 atoms): 24 to 25 s each on 16 vCPUs (AMD EPYC).", "HSE06 single point, in the DFT code, 2 runs (65 atoms): 127 to 156 s each on 16 vCPUs (AMD EPYC).", "RPA+ single point on r²SCAN's orbitals, in the DFT code, 2 runs (65 atoms): 978 to 1,041 s each on 32 vCPUs (AMD EPYC).", "RPA+ single point on HSE06's orbitals, in the DFT code, 2 runs (65 atoms): 1,166 to 1,377 s each on 32 vCPUs (AMD EPYC).", "CCSD(T) within RPA+ single point on HSE06's orbitals, in the DFT code, with no result, 2 runs (65 atoms): 2,172 to 2,261 s each on 32 vCPUs (AMD EPYC).", "CCSD(T) within RPA+ single point on HSE06's orbitals, in the DFT code, 2 runs (65 atoms): 4,629 to 5,560 s each on 60 vCPUs (Intel Xeon)."]}